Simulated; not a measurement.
{"formula": "NbTe2", "space_group": "P6_3/mmc", "property": "magnetic ground state among collinear orders", "method": {"name": "r²SCAN+rVV10", "program": "dft", "known_error": "On metals with no moment on V to Ni or in an f shell in our tests, it told rightly whether a magnet has a net moment or is an antiferromagnet in 4 of 7, gave moments to 7 of 18 that have no magnetic order, and made weak magnets' moments several times too large. Its competing phases and elements may have used any of our builds. Put on one zero, their energies agreed within 0.13 meV per atom in nine of ten, but about one magnetic run in fifty ended in another state."}, "notes": ["The moments are spins alone, and a site's is that within a sphere whose radius is about 0.4 of its atom's shortest bond.", "The values with spin–orbit coupling rest on a further run, with no atom moved and the spins started along c. All the others leave it out.", "r²SCAN+rVV10 can give a metal moments that are too large, or that the real one lacks, and can choose the wrong order."], "caution": "Some of these results are doubtful; see the notes after them.", "structure": {"cell": {"a": 3.702, "c": 14.075}, "sites": [["Nb", "2c", "1/3", "2/3", 0.25], ["Te", "4f", "1/3", "2/3", 0.6204]], "relaxed_in": "r²SCAN+rVV10", "starting_structure": "a guess, made by putting other elements into another crystal's structure, and relaxing or resizing it with learned potentials"}, "values": {"magnetic_order": "ferromagnetic", "kind_of_order_is_decided_in_this_method": false, "net_moment_μB_per_formula_unit": 0.89, "magnetisation_T": 0.12, "site_moments_μB": {"Nb": 0.63}, "spin_polarisation_at_fermi_level_percent": -30, "with_spin_orbit": {"sizes_of_spin_moments_μB": {"Nb": 0.57}, "net_spin_moment_μB_per_formula_unit": 0.8}, "without_it_on_the_same_k_points": {"sizes_of_spin_moments_μB": {"Nb": 0.59}, "net_spin_moment_μB_per_formula_unit": 0.82}, "list_of_orders": [{"order": "spins opposed in none of the Nb–Nb pairs at 3.70 Å and half at 7.33 Å", "energy_meV_per_magnetic_atom": -0.1}, {"order": "parallel spins", "energy_meV_per_magnetic_atom": 0}, {"order": "spins opposed in none of the Nb–Nb pairs at 3.70 Å and all at 7.33 Å", "energy_meV_per_magnetic_atom": 1.5}, {"order": "spins opposed in 1/3 of the Nb–Nb pairs at 3.70 Å and 1/6 at 7.33 Å (0.2 to 0.6 μB on Nb)", "energy_meV_per_magnetic_atom": 8.6}]}, "ground_state": {"method": "r²SCAN+rVV10", "program": "dft", "energy_above_hull_meV_per_atom": 0}, "notes_on_the_results": {"notes": ["By their coarse meshes of k-points, the list's energies can be several meV off.", "The polarisation is averaged over about 0.1 eV, and is negative since it favours the minority spin.", "The magnetic order is undecided, since the lowest states are too close to rank with confidence. One of them has opposed spins and no net moment, and the values are for another.", "No state is clearly lower than this one, of those found from nine collinear starts. The list's distances and energies, per Nb, are from rougher runs with fewer k-points, on the structure relaxed from parallel spins. With the two compared states relaxed and with the full k-points, the best other state lies 0.1 meV per Nb lower. That is so slight that parallel spins are shown by convention. The list leaves out further states, from +38 up."]}}